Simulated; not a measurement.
{"formula": "ZrGaAl", "space_group": "Pnma", "property": "plasma frequency and Fermi velocity", "method": {"name": "r²SCAN", "program": "The DFT code and BoltzTraP2 26.3.1", "known_error": "In our tests on 28 metals, its plasma frequencies missed the measured ones by 13% in the median and were mostly too high, most of all in the magnets Fe and FeSn, at 1.7 and 2.6 times the measured."}, "notes": ["BoltzTraP2 interpolated the bands from 7896 irreducible k-points. The sums over the Fermi surface are at 300 K, without spin–orbit coupling. The plasma frequency is Drude's, unscreened. All electrons are taken to have one mean free path λ, which isn't calculated. Correlations that make electrons heavier are left out."], "values": {"plasma_frequency_eV": 2.39, "rms_fermi_velocity_1e5_m_per_s": 4.75, "resistivity_times_mean_free_path_1e-16_ohm_m2": 44.8, "lowest_plasma_frequency_eV": 2.3, "highest_plasma_frequency_eV": 2.54, "resistivity_times_mean_free_path_along_best_axis_1e-16_ohm_m2": 39.3, "resistivity_times_mean_free_path_along_worst_axis_1e-16_ohm_m2": 52.1}, "structure": {"cell": {"a": 6.653, "b": 4.015, "c": 7.911}, "sites": [["Zr", "4c", 0.0114, 0.25, 0.1774], ["Ga", "4c", 0.2811, 0.25, 0.8875], ["Al", "4c", 0.1755, 0.25, 0.5768]], "relaxed_in": "r²SCAN", "starting_structure": "a guess, made by putting other elements into another crystal's structure, and relaxing or resizing it with learned potentials"}, "ground_state": {"method": "r²SCAN", "program": "dft", "energy_above_hull_meV_per_atom": 0, "magnetic_order": "none"}, "notes_on_the_results": {"notes": ["The plasma frequency is 2.54 eV along a, 2.32 along b and 2.30 along c, with a root mean square of 2.39. On their own k-mesh, these sums have 0.17 states per eV and atom at the Fermi level.", "The resistivity times λ is 39.3 × 10⁻¹⁶ Ω m² along a, 44.9 along b and 52.1 along c, with a harmonic mean of 44.8."]}, "run_times": {"this_property": ["r²SCAN single point with band energies, 15 runs (12 atoms, 224 k-points): from 8 s (bands at 168 k-points) to 60 s (bands at 1,974 k-points) on 16 vCPUs (AMD EPYC), summing to 6.8 min.", "BoltzTraP2, band interpolation and Boltzmann transport, 5 runs (12 atoms, 4 bands): from 3 s (69 irreducible k-points) to 43 s (2,963 irreducible k-points) on 4 vCPUs (AMD EPYC), summing to 59 s.", "BoltzTraP2, band interpolation and Boltzmann transport (12 atoms, 4 bands, 7,896 irreducible k-points): 3.0 min on 32 vCPUs (AMD EPYC).", "Together these used 3.5 vCPU-hours."]}}